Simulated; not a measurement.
{"material": "Fm-3m K₂SiF₆(111) on R-3 In₆WO₁₂(0001)", "family": "junctions of semiconductors and insulators", "design": {"substrate": "In6WO12", "film": "K2SiF6", "fit": 1}, "method": "One abrupt interface between two stoichiometric slabs in vacuum, at 0 K, with the film strained to the substrate. Indices are on the axes of each space group's standard setting. Each crystal was relaxed beforehand in r²SCAN+rVV10 in VASP. The learned potential PET-MAD ranked its faces and endings, and with D3 chose the arrangement, and but for magnetic metals and some other magnets set the film's thinning and inner displacements and each slab's far face, which DFT holds as they are. r²SCAN+rVV10 in our DFT code (PAW, 480 eV, dipole correction) relaxed up to 6 Å on each side of the interface, and the same atoms of each slab alone, for up to three pairs of endings. The values are those of the pair with the highest work of separation less the cost of its two cuts, which is the potential's less what the bare slabs gain in DFT. Band edges are those of the unstrained bulk crystals in HSE06, plus any spin–orbit shift from r²SCAN in VASP, lined up by the atoms' potentials in each slab's middle, and followed to the interface along any field there.", "check_against_measurements": {"summary": "The valence offsets were compared with published measurements on 103 pairs, whatever face was measured, and the conduction offsets on 40, many of them derived from measured gaps. They were 0.91 and 0.93 eV off (root mean square). Half of the valence offsets were within 0.38 eV, but 19 missed by over 1 eV, and the worst by 3.9 eV. Sorted afterwards, those with a face that is said to be made neutral by a partly filled plane, or with a warning of a field, did no better than predicting no change, and those with a gap of over 6 eV were about 1.2 eV off. The work and the dipole are unchecked. About a fifth of the library was added after this comparison: most of its magnets, ordered alloys and semimetals, every crystal of over 24 atoms, and those with Pr, Nd or a noble gas.", "properties": {"valence offset": {"bar": "missed, with a mean error in a change of 0.92 eV, against a bar of 0.35 and 1.76 for predicting no change", "least_change_taken_as_resolved": "0.95 eV"}, "conduction offset": {"bar": "missed, with a mean error in a change of 0.70 eV, against a bar of 0.35 and 1.42 for predicting no change", "least_change_taken_as_resolved": "0.95 eV"}}}, "known_limit": "Our DFT code often warns that a k-mesh, which is shifted off Γ, lacks the crystal's symmetry. For 107 bulk crystals with that warning, the HSE06 gaps were within 0.1 eV of VASP's. Its effect on the slabs is untested.", "warnings": ["Nothing tests how far the two crystals would react in time, or whether this interface could be grown. Other faces, endings or oxygen contents can give very different values."], "substrate": {"formula": "In6WO12", "space_group": "R-3", "lattice_lengths_A": [9.497, 9.497, 8.948], "face": "(0001)", "cells_in_the_ending": 1, "outer_planes_before_relaxing": "O₃, O₃ at 0.5 Å, In₃W at 0.9 Å, In₃ at 1.3 Å", "on_the_relaxed_bare_face": "each element's outermost atom lies at a depth of 0.0 Å for O, 0.8 Å for W and 0.9 Å for In", "hse06_gap_eV": 3.72, "r2scan_rvv10_gap_without_spin_orbit_coupling_eV": 2.7, "spin_orbit_coupling_included": true, "bare_ionisation_energy_eV": 8.07, "bare_electron_affinity_eV": 4.35}, "film": {"formula": "K2SiF6", "space_group": "Fm-3m", "lattice_lengths_A": [7.905, 7.905, 7.905], "face": "(111)", "cells_in_the_ending": 1, "outer_planes_before_relaxing": "KF₃, Si at 1.1 Å, KF₃ at 2.2 Å", "on_the_relaxed_bare_face": "each element's outermost atom lies at a depth of 0.0 Å for K, 0.2 Å for F and 1.1 Å for Si", "note": "The lattice lengths are the unstrained crystal's, and the bare levels the strained film's.", "hse06_gap_eV": 10.2, "r2scan_rvv10_gap_without_spin_orbit_coupling_eV": 8.76, "spin_orbit_coupling_included": false, "bare_ionisation_energy_eV": 9.4, "bare_electron_affinity_eV": -0.8}, "fit": "3 cells of K₂SiF₆(111) on 1 of In₆WO₁₂(0001), with [11-2] along [11-20], in 78.1 Å² and 241 atoms; the film is strained by −1.9% and −1.9% in the plane and +1.6% along its normal", "values": {"valence_offset_eV": -2.14, "conduction_offset_eV": 4.34, "work_of_separation_J_per_m2": 0.31, "shortest_distance_across_A": 2.71, "interface_dipole_eV": -0.81, "alignment": "straddling (type I), with the lower conduction edge in In₆WO₁₂ and the higher valence edge in In₆WO₁₂"}, "standard_errors": {}, "definitions": {"valence_offset_eV": "The film's valence edge less the substrate's.", "conduction_offset_eV": "The film's conduction edge less the substrate's.", "work_of_separation_J_per_m2": "The energy to part the interface into two relaxed slabs, with the film still strained.", "shortest_distance_across_A": "The shortest distance between an atom of the substrate and one of the film.", "interface_dipole_eV": "How far joining raises the film's levels against the substrate's, from where a common vacuum level puts them."}, "search": ["the learned potential PET-MAD, with D3's dispersion, relaxed 32 placings, and has a work of separation of 0.32 J/m² for this one", "In₆WO₁₂ ends, before relaxing and in one cell of its face, in O₃, O₃ at 0.5 Å, In₃W at 0.9 Å, In₃ at 1.3 Å", "K₂SiF₆ ends, before relaxing and in one cell of its face, in KF₃, Si at 1.1 Å, KF₃ at 2.2 Å"], "other_endings": [], "bonding": "shortest distance across 2.71 Å (F–In, the film's atom first); contacts within 1.17 times their covalent radii and 0.7 Å of both atoms' shortest: K–O 6.4 per nm² at 2.76–3.11 Å, K–In 1.3 per nm² at 3.55 Å", "structure": {"cell_A": [[9.497, 0.0, 0.0], [-4.748, 8.224, 0.0], [0.0, 0.0, 51.84]], "symbols": "O O O O O O In In In W In In In O O O O O O O O O O O O In In In W In In In O O O O O O O O O O O O In In In W In In In O O O O O O O O O O O O In In In W In In In O O O O O O O O O O O O In In In W In In In O O O O O O O O O O O O In In In W In In In O O O O O O O O O O O O In In In W In In In O O O O O O K F F F Si F F F K K F F F Si F F F K K F F F Si F F F K K F F F Si F F F K K F F F Si F F F K K F F F Si F F F K K F F F Si F F F K K F F F Si F F F K K F F F Si F F F K K F F F Si F F F K K F F F Si F F F K K F F F Si F F F K", "substrate_atoms": 133, "positions_from_the_learned_potential_A": [[0.8, 1.42, 6.65], [-3.93, 6.83, 6.65], [3.12, 8.22, 6.65], [4.02, 0.94, 7.09], [3.56, 4.27, 7.09], [6.67, 3.01, 7.09], [5.52, 4.82, 7.56], [6.16, 1.03, 7.56], [2.56, 2.37, 7.56], [9.49, 0.0, 7.47], [-0.98, 3.37, 8.0], [-1.34, 7.39, 8.0], [2.32, 5.69, 8.0], [0.89, 7.21, 8.14], [1.05, 3.85, 8.14], [-1.94, 5.39, 8.14], [4.11, 6.69, 8.76], [8.49, 1.32, 8.76], [1.65, 0.22, 8.76], [5.49, 4.18, 9.64], [5.62, 1.39, 9.64], [3.14, 2.66, 9.64], [-0.86, 3.71, 10.16], [-1.11, 7.11, 10.16], [1.97, 5.63, 10.17], [0.88, 7.52, 10.48], [1.32, 3.7, 10.48], [-2.21, 5.23, 10.48], [4.75, 2.74, 10.72], [3.89, 6.21, 10.86], [8.17, 1.75, 10.87], [2.18, 0.27, 10.86], [0.85, 1.81, 11.25], [-3.61, 6.59, 11.25], [2.76, 8.05, 11.25], [4.09, 1.28, 11.74], [3.81, 4.05, 11.74], [6.35, 2.9, 11.74], [0.66, 6.95, 12.61], [0.94, 4.18, 12.61], [-1.6, 5.32, 12.61], [3.9, 6.42, 13.12], [8.36, 1.64, 13.12], [1.98, 0.16, 13.12], [0.86, 2.05, 13.47], [-3.4, 6.45, 13.47], [2.54, 7.94, 13.47], [0.0, 5.48, 13.67], [3.88, 0.69, 13.86], [3.4, 4.52, 13.86], [6.96, 3.02, 13.86], [5.6, 4.54, 14.21], [5.88, 1.1, 14.21], [2.76, 2.58, 14.21], [-0.66, 4.02, 14.73], [-0.94, 6.79, 14.73], [1.6, 5.64, 14.73], [0.66, 1.47, 15.59], [-3.81, 6.92, 15.59], [3.15, 8.06, 15.59], [3.9, 0.94, 16.1], [3.61, 4.38, 16.1], [6.73, 2.9, 16.1], [5.61, 4.8, 16.45], [6.1, 0.97, 16.45], [2.54, 2.46, 16.45], [0.0, 0.0, 16.65], [-0.86, 3.43, 16.84], [-1.35, 7.26, 16.84], [2.21, 5.76, 16.84], [0.85, 7.28, 17.2], [1.13, 3.85, 17.2], [-1.98, 5.32, 17.2], [4.09, 6.76, 17.71], [8.56, 1.3, 17.71], [1.6, 0.16, 17.71], [5.41, 4.21, 18.57], [5.69, 1.44, 18.57], [3.15, 2.58, 18.57], [-0.85, 3.68, 19.08], [-1.13, 7.12, 19.08], [1.98, 5.65, 19.08], [0.86, 7.54, 19.43], [1.35, 3.71, 19.43], [-2.21, 5.2, 19.43], [4.75, 2.74, 19.63], [3.88, 6.17, 19.83], [8.15, 1.78, 19.83], [2.21, 0.28, 19.83], [0.85, 1.8, 20.18], [-3.61, 6.59, 20.18], [2.76, 8.06, 20.18], [4.09, 1.28, 20.69], [3.81, 4.05, 20.69], [6.35, 2.9, 20.69], [0.7, 6.92, 21.58], [0.9, 4.16, 21.58], [-1.6, 5.36, 21.58], [3.89, 6.41, 22.04], [8.36, 1.66, 22.03], [1.99, 0.16, 22.05], [0.86, 2.01, 22.41], [-3.43, 6.46, 22.41], [2.57, 7.97, 22.39], [0.01, 5.48, 22.62], [3.88, 0.69, 22.8], [3.41, 4.53, 22.83], [6.96, 3.02, 22.81], [5.58, 4.51, 23.14], [5.86, 1.13, 23.12], [2.79, 2.59, 23.11], [-0.76, 4.07, 23.71], [-0.87, 6.85, 23.69], [1.59, 5.52, 23.74], [0.66, 1.52, 24.49], [-3.82, 6.88, 24.49], [3.15, 8.11, 24.45], [3.9, 1.01, 25.14], [3.67, 4.34, 25.19], [6.68, 2.87, 25.16], [5.7, 4.84, 25.29], [6.12, 0.87, 25.26], [2.44, 2.49, 25.25], [4.73, 8.21, 25.72], [-0.82, 3.41, 25.8], [-1.34, 7.23, 25.78], [2.15, 5.74, 25.88], [0.8, 7.31, 26.22], [1.19, 3.84, 26.28], [-1.96, 5.26, 26.25], [3.9, 6.83, 26.59], [8.62, 1.37, 26.59], [1.62, 0.02, 26.55], [-0.95, 2.84, 45.19], [1.32, 6.79, 45.02], [6.07, 1.64, 45.03], [8.73, 0.1, 45.02], [5.38, 2.84, 44.06], [-0.06, 4.39, 43.07], [-0.06, 1.29, 43.07], [6.76, 2.84, 43.07], [6.96, 0.1, 42.81], [5.38, 2.84, 40.54], [7.61, 1.31, 40.34], [2.94, 7.16, 40.34], [5.59, 0.05, 40.34], [6.96, 0.1, 39.35], [1.57, 7.11, 38.36], [6.24, 1.26, 38.36], [8.33, 0.14, 38.36], [-0.95, 2.84, 38.16], [6.96, 0.1, 35.9], [-0.31, 4.05, 35.7], [-0.22, 1.68, 35.7], [7.17, 2.79, 35.7], [-0.95, 2.84, 34.71], [7.9, 1.63, 33.73], [-1.68, 4.0, 33.72], [0.42, 2.89, 33.73], [5.38, 2.84, 33.52], [-1.0, 2.88, 31.21], [1.41, 6.76, 30.74], [6.07, 1.62, 30.71], [8.75, 0.1, 31.22], [0.64, 0.11, 30.24], [-0.19, 4.38, 28.94], [-0.04, 1.32, 29.29], [6.74, 2.89, 28.79], [7.1, 0.09, 28.7], [3.79, 0.1, 45.19], [6.07, 4.05, 45.02], [-3.42, 7.13, 45.03], [-0.76, 5.58, 45.02], [0.63, 0.1, 44.06], [4.69, 1.64, 43.07], [-0.06, 6.77, 43.07], [2.01, 0.1, 43.07], [-2.54, 5.58, 42.81], [0.63, 0.1, 40.54], [-1.89, 6.79, 40.34], [-1.81, 4.42, 40.34], [5.59, 5.53, 40.34], [-2.53, 5.58, 39.35], [6.32, 4.37, 38.36], [-3.26, 6.74, 38.36], [-1.16, 5.63, 38.36], [3.8, 0.1, 38.16], [-2.54, 5.58, 35.9], [4.44, 1.31, 35.7], [-0.22, 7.16, 35.7], [2.43, 0.05, 35.7], [3.8, 0.1, 34.71], [-1.6, 7.11, 33.73], [3.07, 1.26, 33.72], [5.17, 0.14, 33.73], [0.63, 0.1, 33.52], [3.87, 0.09, 31.22], [6.02, 3.99, 30.81], [-3.42, 7.13, 31.23], [-0.66, 5.59, 30.97], [0.6, 5.58, 29.81], [4.69, 1.64, 28.74], [-0.18, 6.8, 28.96], [2.05, 0.12, 29.32], [-2.62, 5.67, 28.91], [3.79, 5.58, 45.19], [1.32, 1.31, 45.02], [1.33, 4.38, 45.03], [3.99, 2.84, 45.02], [0.63, 5.58, 44.06], [4.69, 7.13, 43.07], [4.69, 4.03, 43.07], [2.01, 5.59, 43.07], [2.21, 2.84, 42.81], [0.63, 5.58, 40.54], [2.86, 4.05, 40.34], [2.94, 1.68, 40.34], [0.84, 2.79, 40.34], [2.21, 2.84, 39.35], [1.57, 1.63, 38.36], [1.49, 4.0, 38.36], [3.59, 2.89, 38.36], [3.8, 5.58, 38.16], [2.21, 2.84, 35.9], [4.44, 6.79, 35.7], [4.52, 4.42, 35.7], [2.43, 5.53, 35.7], [3.8, 5.58, 34.71], [3.15, 4.37, 33.73], [3.07, 6.74, 33.72], [5.17, 5.63, 33.73], [0.63, 5.58, 33.52], [3.79, 5.52, 31.2], [1.32, 1.31, 31.24], [1.38, 4.38, 30.74], [3.99, 2.77, 30.76], [5.36, 2.82, 29.75], [4.71, 7.14, 29.28], [4.63, 4.05, 28.84], [1.89, 5.58, 28.69], [2.11, 2.75, 28.79]], "relaxed_positions_A": [[0.8, 1.42, 6.65], [-3.93, 6.83, 6.65], [3.12, 8.22, 6.65], [4.02, 0.94, 7.09], [3.56, 4.27, 7.09], [6.67, 3.01, 7.09], [5.52, 4.82, 7.56], [6.16, 1.03, 7.56], [2.56, 2.37, 7.56], [9.49, 0.0, 7.47], [-0.98, 3.37, 8.0], [-1.34, 7.39, 8.0], [2.32, 5.69, 8.0], [0.89, 7.21, 8.14], [1.05, 3.85, 8.14], [-1.94, 5.39, 8.14], [4.11, 6.69, 8.76], [8.49, 1.32, 8.76], [1.65, 0.22, 8.76], [5.49, 4.18, 9.64], [5.62, 1.39, 9.64], [3.14, 2.66, 9.64], [-0.86, 3.71, 10.16], [-1.11, 7.11, 10.16], [1.97, 5.63, 10.17], [0.88, 7.52, 10.48], [1.32, 3.7, 10.48], [-2.21, 5.23, 10.48], [4.75, 2.74, 10.72], [3.89, 6.21, 10.86], [8.17, 1.75, 10.87], [2.18, 0.27, 10.86], [0.85, 1.81, 11.25], [-3.61, 6.59, 11.25], [2.76, 8.05, 11.25], [4.09, 1.28, 11.74], [3.81, 4.05, 11.74], [6.35, 2.9, 11.74], [0.66, 6.95, 12.61], [0.94, 4.18, 12.61], [-1.6, 5.32, 12.61], [3.9, 6.42, 13.12], [8.36, 1.64, 13.12], [1.98, 0.16, 13.12], [0.86, 2.05, 13.47], [-3.4, 6.45, 13.47], [2.54, 7.94, 13.47], [0.0, 5.48, 13.67], [3.88, 0.69, 13.86], [3.4, 4.52, 13.86], [6.96, 3.02, 13.86], [5.6, 4.54, 14.21], [5.88, 1.1, 14.21], [2.76, 2.58, 14.21], [-0.66, 4.02, 14.73], [-0.94, 6.79, 14.73], [1.6, 5.64, 14.73], [0.66, 1.47, 15.59], [-3.81, 6.92, 15.59], [3.15, 8.06, 15.59], [3.9, 0.94, 16.1], [3.61, 4.38, 16.1], [6.73, 2.9, 16.1], [5.61, 4.8, 16.45], [6.1, 0.97, 16.45], [2.54, 2.46, 16.45], [0.0, 0.0, 16.65], [-0.86, 3.43, 16.84], [-1.35, 7.26, 16.84], [2.21, 5.76, 16.84], [0.85, 7.28, 17.2], [1.13, 3.85, 17.2], [-1.98, 5.32, 17.2], [4.09, 6.76, 17.71], [8.56, 1.3, 17.71], [1.6, 0.16, 17.71], [5.41, 4.21, 18.57], [5.69, 1.44, 18.57], [3.15, 2.58, 18.57], [-0.85, 3.68, 19.08], [-1.13, 7.12, 19.08], [1.98, 5.65, 19.08], [0.86, 7.54, 19.43], [1.35, 3.71, 19.43], [-2.21, 5.2, 19.43], [4.75, 2.74, 19.63], [3.88, 6.17, 19.83], [8.15, 1.78, 19.83], [2.21, 0.28, 19.83], [0.85, 1.8, 20.18], [-3.61, 6.59, 20.18], [2.76, 8.06, 20.18], [4.09, 1.28, 20.69], [3.81, 4.05, 20.69], [6.35, 2.9, 20.69], [0.71, 6.92, 21.58], [0.89, 4.16, 21.57], [-1.6, 5.36, 21.58], [3.89, 6.41, 22.04], [8.35, 1.67, 22.03], [2.0, 0.16, 22.04], [0.86, 2.01, 22.41], [-3.43, 6.46, 22.42], [2.57, 7.97, 22.4], [0.01, 5.48, 22.63], [3.88, 0.69, 22.81], [3.41, 4.54, 22.83], [6.96, 3.02, 22.81], [5.58, 4.51, 23.14], [5.87, 1.14, 23.11], [2.79, 2.59, 23.11], [-0.76, 4.07, 23.72], [-0.87, 6.86, 23.69], [1.59, 5.52, 23.74], [0.67, 1.5, 24.48], [-3.82, 6.87, 24.49], [3.15, 8.11, 24.44], [3.9, 1.01, 25.14], [3.66, 4.34, 25.2], [6.67, 2.88, 25.17], [5.68, 4.85, 25.3], [6.13, 0.87, 25.26], [2.43, 2.48, 25.24], [4.73, 8.22, 25.71], [-0.84, 3.43, 25.83], [-1.33, 7.23, 25.78], [2.14, 5.73, 25.9], [0.81, 7.31, 26.2], [1.17, 3.82, 26.26], [-1.96, 5.28, 26.25], [3.91, 6.82, 26.57], [8.6, 1.38, 26.57], [1.63, 0.04, 26.54], [-0.96, 2.84, 45.12], [1.32, 6.79, 44.95], [6.07, 1.64, 44.95], [8.73, 0.1, 44.95], [5.37, 2.84, 43.99], [-0.06, 4.38, 43.0], [-0.06, 1.29, 42.99], [6.75, 2.84, 43.0], [6.96, 0.1, 42.73], [5.38, 2.84, 40.47], [7.61, 1.31, 40.27], [2.94, 7.16, 40.27], [5.59, 0.05, 40.27], [6.96, 0.1, 39.28], [1.57, 7.11, 38.29], [6.23, 1.26, 38.29], [8.33, 0.14, 38.29], [-0.95, 2.84, 38.09], [6.96, 0.1, 35.83], [-0.31, 4.05, 35.63], [-0.23, 1.67, 35.63], [7.17, 2.79, 35.63], [-0.95, 2.84, 34.64], [7.9, 1.62, 33.65], [-1.68, 4.0, 33.65], [0.42, 2.88, 33.65], [5.38, 2.84, 33.45], [-0.99, 2.87, 31.18], [1.41, 6.76, 30.65], [6.08, 1.62, 30.7], [8.75, 0.1, 31.15], [0.65, 0.11, 30.19], [-0.2, 4.37, 28.88], [-0.03, 1.31, 29.23], [6.76, 2.89, 28.78], [7.11, 0.1, 28.69], [3.79, 0.1, 45.12], [6.07, 4.05, 44.95], [-3.42, 7.12, 44.95], [-0.76, 5.58, 44.95], [0.63, 0.1, 43.99], [4.69, 1.64, 43.0], [-0.06, 6.77, 42.99], [2.01, 0.1, 43.0], [-2.54, 5.58, 42.73], [0.63, 0.1, 40.47], [-1.89, 6.79, 40.27], [-1.81, 4.42, 40.27], [5.59, 5.53, 40.27], [-2.54, 5.58, 39.28], [6.32, 4.37, 38.29], [-3.26, 6.74, 38.29], [-1.16, 5.63, 38.29], [3.79, 0.1, 38.09], [-2.54, 5.58, 35.83], [4.44, 1.31, 35.63], [-0.23, 7.16, 35.63], [2.42, 0.05, 35.63], [3.8, 0.1, 34.64], [-1.6, 7.11, 33.65], [3.07, 1.26, 33.65], [5.17, 0.14, 33.65], [0.63, 0.1, 33.45], [3.88, 0.09, 31.19], [6.02, 4.0, 30.79], [-3.42, 7.13, 31.18], [-0.66, 5.58, 30.9], [0.6, 5.58, 29.74], [4.71, 1.64, 28.73], [-0.19, 6.79, 28.88], [2.06, 0.11, 29.26], [-2.62, 5.66, 28.9], [3.79, 5.58, 45.12], [1.32, 1.3, 44.95], [1.32, 4.38, 44.95], [3.98, 2.84, 44.95], [0.63, 5.58, 43.99], [4.69, 7.12, 43.0], [4.68, 4.03, 42.99], [2.01, 5.58, 43.0], [2.21, 2.84, 42.73], [0.63, 5.58, 40.47], [2.86, 4.05, 40.27], [2.94, 1.67, 40.27], [0.84, 2.79, 40.27], [2.21, 2.84, 39.28], [1.57, 1.62, 38.29], [1.49, 4.0, 38.29], [3.58, 2.88, 38.29], [3.79, 5.58, 38.09], [2.21, 2.84, 35.83], [4.44, 6.79, 35.63], [4.52, 4.42, 35.63], [2.42, 5.53, 35.63], [3.8, 5.58, 34.64], [3.15, 4.37, 33.65], [3.07, 6.74, 33.65], [5.17, 5.63, 33.65], [0.63, 5.58, 33.45], [3.79, 5.53, 31.18], [1.33, 1.31, 31.18], [1.4, 4.39, 30.66], [3.99, 2.77, 30.73], [5.37, 2.82, 29.73], [4.72, 7.13, 29.23], [4.64, 4.04, 28.81], [1.88, 5.58, 28.6], [2.12, 2.74, 28.77]], "largest_force_eV_per_A": 0.042}, "run_times": ["structure search with the learned potential PET-MAD and D3 (241 atoms): 684 s on 16 vCPUs (Intel Xeon).", "r²SCAN+rVV10 potentials and edges of a bulk crystal in our DFT code, 2 runs (9 to 19 atoms): 5 to 9 s each on 16 vCPUs (AMD EPYC, Intel Xeon).", "HSE06 band edges of a bulk crystal in our DFT code (19 atoms): 12 s on 60 vCPUs (AMD EPYC).", "HSE06 band edges of a bulk crystal in our DFT code (9 atoms): 10 s on 16 vCPUs (AMD EPYC).", "r²SCAN+rVV10 relaxation of a slab in our DFT code, 3 runs (108 to 241 atoms): 67 to 639 s each on 16 vCPUs (Intel Xeon).", "r²SCAN+rVV10 single point of a slab in our DFT code (241 atoms): 428 s on 60 vCPUs (Intel Xeon).", "r²SCAN+rVV10 single point of a slab in our DFT code, 2 runs (108 to 133 atoms): 120 to 282 s each on 16 vCPUs (AMD EPYC, Intel Xeon)."]}